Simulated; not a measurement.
{"material": "I4/m Nb₅Te₄(110) on P4/nmm LaCuOSe(100)", "family": "metals on semiconductors and insulators", "design": {"substrate": "LaCuOSe", "film": "Nb5Te4", "fit": 1}, "method": "One abrupt interface between two stoichiometric slabs in vacuum, at 0 K, with the film strained to the substrate. Indices are on the axes of each space group's standard setting. Each crystal was relaxed beforehand in r²SCAN+rVV10 in VASP. The learned potential PET-MAD ranked its faces and endings, and with D3 chose the arrangement, and but for magnetic metals and some other magnets set the film's thinning and inner displacements and each slab's far face, which DFT holds as they are. r²SCAN+rVV10 in our DFT code (PAW, 480 eV, dipole correction) relaxed up to 6 Å on each side of the interface, and the same atoms of each slab alone, for up to three pairs of endings. The values are those of the pair with the highest work of separation less the cost of its two cuts, which is the potential's less what the bare slabs gain in DFT. Band edges are those of the unstrained bulk crystals in HSE06, plus any spin–orbit shift from r²SCAN in VASP, lined up by the atoms' potentials in each slab's middle, and followed to the interface along any field there.", "check_against_measurements": {"summary": "The barriers were compared with published measurements on 249 pairs, whatever face was measured and with a pair's two barriers related by its measured gap, and were 0.45 eV off for electrons and 0.53 for holes (root mean square), with the largest misses on wide gaps. Their differences between two substrates under one metal beat predicting none, though for electrons only narrowly without the gaps of over 5 eV, but those between two metals on one substrate didn't: they were 0.44 eV off against 0.38, though 70% of those measured at 0.2 eV or more had the right sign. The works were compared with those of 62 pairs, mostly from liquid drops on ceramics or glass and then raised by 28% (the median by which the solid metals' calculated surface energies exceed their liquids' measured surface tensions), and were 0.76 J/m² too high on average, most of all on nitrides, SiC and diamond, and their differences were worse than predicting none (1.04 against 0.54 J/m²). The dipole is unchecked. Where two metals' barriers were calculated to differ by 0.65 eV or more, the measured difference was typically a third of that, so a ranking of metals is the calculation's, and may not hold in real contacts. The 25 electron barriers that were calculated at 0.6 eV or less, with 1.5 eV or more for holes, were 0.5 eV too low on average. About a fifth of the library was added after this comparison: most of its magnets, ordered alloys and semimetals, every crystal of over 24 atoms, and those with Pr, Nd or a noble gas. Eleven electron barriers with those metals, seven of them Cr's, were then 0.77 eV off, or 0.43 without Cr on BN, which was 2.2 eV too low. Three more were stopped unfinished.", "properties": {"electron barrier": {"bar": "missed, with an error in a change of substrate of 0.63 eV, against a bar of 0.40 and 1.31 for predicting no change", "least_change_taken_as_resolved": "0.65 eV"}, "hole barrier": {"bar": "missed, with an error in a change of substrate of 0.80 eV, against a bar of 0.40 and 1.71 for predicting no change", "least_change_taken_as_resolved": "0.8 eV"}}, "failed": {"a barrier's change between two metals on one substrate": "an error of 0.44 eV, against a bar of 0.40 and 0.38 for predicting no change", "work of separation": "an error in a change of 1.04 J/m², against a bar of 0.45 and 0.54 for predicting no change"}}, "known_limit": "Against measurements of liquid metals on crystals with a gap, this method's works of separation did worse than predicting no change. They are those of ideal, clean faces, and can be many times the measured ones, above all on diamond, SiC and nitrides.", "warnings": ["Nothing tests how far the two crystals would react in time, or whether this interface could be grown. Other faces, endings or oxygen contents can give very different values."], "caution": "Some of these results are doubtful; see the notes after them.", "substrate": {"formula": "LaCuOSe", "space_group": "P4/nmm", "lattice_lengths_A": [4.043, 4.043, 8.748], "face": "(100)", "cells_in_the_ending": 1, "outer_planes_before_relaxing": "LaCuOSe, LaCuOSe at 2.0 Å", "on_the_relaxed_bare_face": "each element's outermost atom lies at a depth of 0.0 Å for Se, 0.0 Å for O, 0.2 Å for La and 0.7 Å for Cu", "hse06_gap_eV": 2.62, "r2scan_rvv10_gap_without_spin_orbit_coupling_eV": 1.82, "spin_orbit_coupling_included": true, "bare_ionisation_energy_eV": 4.31, "bare_electron_affinity_eV": 1.68}, "film": {"formula": "Nb5Te4", "space_group": "I4/m", "lattice_lengths_A": [10.336, 10.336, 3.685], "face": "(110)", "cells_in_the_ending": 1, "outer_planes_before_relaxing": "NbTe, Te at 0.9 Å, Nb at 2.0 Å, Nb at 2.5 Å", "on_the_relaxed_bare_face": "each element's outermost atom lies at a depth of 0.0 Å for Te and 1.0 Å for Nb", "note": "The lattice lengths are the unstrained crystal's, and the bare levels the strained film's.", "bare_work_function_eV": 4.02}, "fit": "4 cells of Nb₅Te₄(110) on 3 of LaCuOSe(100), with [1-13] along [001], in 106.1 Å² and 180 atoms; the film is strained by +3.3% and −4.7% in the plane and +0.8% along its normal", "values": {"electron_barrier_eV": 1.38, "hole_barrier_eV": 1.25, "work_of_separation_J_per_m2": 0.61, "shortest_distance_across_A": 2.16, "interface_dipole_eV": 0.97}, "standard_errors": {}, "definitions": {"electron_barrier_eV": "The substrate's conduction edge less the Fermi level.", "hole_barrier_eV": "The Fermi level less the substrate's valence edge.", "work_of_separation_J_per_m2": "The energy to part the interface into two relaxed slabs, with the film still strained.", "shortest_distance_across_A": "The shortest distance between an atom of the substrate and one of the film.", "interface_dipole_eV": "How far joining raises the film's levels against the substrate's, from where a common vacuum level puts them."}, "search": ["the learned potential PET-MAD, with D3's dispersion, relaxed 32 placings, and has a work of separation of 0.77 J/m² for this one", "LaCuOSe ends, before relaxing and in one cell of its face, in LaCuOSe, LaCuOSe at 2.0 Å", "Nb₅Te₄ ends, before relaxing and in one cell of its face, in NbTe, Te at 0.9 Å, Nb at 2.0 Å, Nb at 2.5 Å"], "other_endings": [], "bonding": "shortest distance across 2.16 Å (Nb–O, the film's atom first); contacts within 1.17 times their covalent radii and 0.7 Å of both atoms' shortest: Nb–O 0.9 per nm² at 2.16 Å, Te–Cu 0.9 per nm² at 2.65 Å, Nb–Se 0.9 per nm² at 2.79 Å, Te–La 2.8 per nm² at 3.13–3.55 Å, Nb–La 0.9 per nm² at 3.48 Å", "structure": {"cell_A": [[0.0, 8.748, 0.0], [-12.128, 0.0, 0.0], [0.0, 0.0, 44.8]], "symbols": "La Cu O Se La Cu O Se La Cu O Se La Cu O Se La Cu O Se La Cu O Se La Cu O Se La Cu O Se La Cu O Se La Cu O Se La Cu O Se La Cu O Se La Cu O Se La Cu O Se La Cu O Se La Cu O Se La Cu O Se La Cu O Se La Cu O Se La Cu O Se La Cu O Se La Cu O Se La Cu O Se La Cu O Se La Cu O Se La Cu O Se La Cu O Se Te Nb Te Nb Nb Nb Te Nb Te Te Nb Te Nb Nb Nb Te Nb Te Te Nb Te Nb Nb Nb Te Nb Te Te Nb Te Nb Nb Nb Te Nb Te Te Nb Te Nb Nb Nb Te Nb Te Te Nb Te Nb Nb Nb Te Nb Te Te Nb Te Nb Nb Nb Te Nb Te Te Nb Te Nb Nb Nb Te Nb Te", "substrate_atoms": 108, "positions_from_the_learned_potential_A": [[-6.06, 2.94, 6.99], [-8.08, 8.45, 7.34], [-8.08, 3.96, 6.82], [-6.06, 7.38, 6.75], [-8.08, 5.52, 8.68], [-6.06, 8.58, 8.94], [-6.06, 4.32, 8.78], [-8.08, 1.45, 8.99], [-6.06, 3.16, 10.91], [-8.08, 8.65, 10.93], [-8.08, 4.39, 10.83], [-6.06, 7.19, 10.91], [-8.09, 5.61, 12.89], [-6.06, 0.0, 12.89], [-6.06, 4.37, 12.89], [-8.09, 1.47, 12.89], [-6.06, 3.14, 14.92], [-8.09, 0.0, 14.92], [-8.09, 4.37, 14.92], [-6.06, 7.28, 14.92], [-8.09, 5.61, 16.94], [-6.06, 0.0, 16.94], [-6.06, 4.37, 16.94], [-8.09, 1.47, 16.94], [-6.07, 3.15, 18.93], [-8.07, 8.68, 18.87], [-8.08, 4.39, 18.95], [-6.07, 7.19, 18.88], [-8.08, 5.69, 20.93], [-6.08, 8.66, 20.8], [-6.18, 4.31, 21.05], [-8.08, 1.37, 21.0], [-6.03, 2.96, 22.92], [-8.37, 8.49, 22.96], [-8.01, 3.86, 23.77], [-6.22, 7.23, 22.79], [-2.02, 2.94, 6.99], [-4.04, 8.45, 7.34], [-4.04, 3.96, 6.82], [-2.02, 7.38, 6.75], [-4.04, 5.52, 8.68], [-2.01, 8.58, 8.94], [-2.02, 4.32, 8.78], [-4.04, 1.45, 8.99], [-2.02, 3.16, 10.91], [-4.04, 8.65, 10.93], [-4.04, 4.39, 10.83], [-2.02, 7.19, 10.91], [-4.04, 5.61, 12.89], [-2.02, 0.0, 12.89], [-2.02, 4.37, 12.89], [-4.04, 1.47, 12.89], [-2.02, 3.14, 14.92], [-4.04, 0.0, 14.92], [-4.04, 4.37, 14.92], [-2.02, 7.28, 14.92], [-4.04, 5.61, 16.94], [-2.02, 0.0, 16.94], [-2.02, 4.37, 16.94], [-4.04, 1.47, 16.94], [-2.03, 3.18, 18.94], [-4.03, 8.66, 18.87], [-4.07, 4.4, 19.01], [-2.03, 7.17, 19.0], [-4.09, 5.5, 21.15], [-2.02, 0.01, 20.8], [-2.04, 4.33, 21.04], [-4.08, 1.49, 20.8], [-2.04, 2.9, 22.89], [-4.28, 8.6, 22.6], [-4.05, 4.02, 22.95], [-2.03, 8.26, 23.3], [-10.11, 2.94, 6.99], [-12.12, 8.45, 7.34], [-12.13, 3.96, 6.82], [-10.1, 7.38, 6.75], [-12.13, 5.52, 8.68], [-10.1, 8.58, 8.94], [-10.11, 4.32, 8.78], [-12.12, 1.45, 8.99], [-10.11, 3.16, 10.91], [-12.12, 8.65, 10.93], [-12.13, 4.39, 10.83], [-10.1, 7.19, 10.91], [0.0, 5.61, 12.89], [-10.11, 0.0, 12.89], [-10.11, 4.37, 12.89], [0.0, 1.47, 12.89], [-10.11, 3.14, 14.92], [0.0, 0.0, 14.92], [0.0, 4.37, 14.92], [-10.11, 7.28, 14.92], [0.0, 5.61, 16.94], [-10.11, 0.0, 16.94], [-10.11, 4.37, 16.94], [0.0, 1.47, 16.94], [-10.09, 3.14, 18.92], [-0.02, 8.64, 18.84], [-12.1, 4.38, 19.01], [-10.1, 7.21, 18.98], [-12.11, 5.45, 21.15], [-10.02, 8.7, 20.89], [-9.97, 4.33, 21.03], [-12.05, 1.42, 20.81], [-10.04, 2.92, 22.82], [-11.93, 8.48, 22.52], [-12.1, 3.88, 22.84], [-10.28, 7.01, 23.28], [-1.12, 0.61, 38.05], [-9.9, 4.5, 37.32], [-0.54, 3.94, 37.16], [-2.3, 2.14, 35.88], [-2.1, 8.08, 35.34], [-11.0, 3.06, 34.96], [-0.62, 1.26, 33.72], [-3.36, 0.76, 33.17], [-0.1, 4.54, 32.88], [-2.64, 1.66, 30.64], [-11.5, 5.45, 30.35], [-11.2, 2.77, 29.62], [-0.96, 0.95, 28.54], [-0.54, 6.87, 28.19], [-0.68, 4.16, 27.6], [-2.29, 2.18, 26.3], [-1.78, 8.13, 26.04], [-10.81, 3.46, 25.76], [-4.15, 2.8, 38.05], [-0.8, 6.69, 37.32], [-3.57, 6.13, 37.16], [-5.33, 4.33, 35.88], [-5.13, 1.52, 35.34], [-1.9, 5.25, 34.96], [-3.66, 3.45, 33.72], [-6.4, 2.94, 33.17], [-3.13, 6.73, 32.88], [-5.67, 3.85, 30.64], [-2.4, 7.64, 30.35], [-2.11, 4.95, 29.86], [-3.78, 3.13, 28.55], [-3.73, 0.37, 28.13], [-3.23, 6.21, 27.57], [-5.19, 4.48, 26.43], [-5.16, 1.77, 26.07], [-1.63, 5.44, 25.27], [-7.19, 4.99, 38.05], [-3.84, 0.12, 37.32], [-6.6, 8.31, 37.16], [-8.36, 6.51, 35.88], [-8.16, 3.71, 35.34], [-4.93, 7.44, 34.96], [-6.69, 5.64, 33.72], [-9.43, 5.13, 33.17], [-6.16, 0.17, 32.88], [-8.7, 6.03, 30.64], [-5.44, 1.07, 30.35], [-5.14, 7.15, 29.64], [-6.98, 5.33, 28.55], [-6.64, 2.54, 28.2], [-6.7, 8.52, 27.56], [-8.28, 6.51, 26.29], [-7.87, 3.74, 25.88], [-4.64, 7.83, 25.68], [-10.22, 7.17, 38.05], [-6.87, 2.31, 37.32], [-9.64, 1.75, 37.16], [-11.39, 8.7, 35.88], [-11.19, 5.89, 35.34], [-7.97, 0.87, 34.96], [-9.72, 7.82, 33.72], [-0.33, 7.32, 33.17], [-9.19, 2.36, 32.88], [-11.73, 8.22, 30.64], [-8.47, 3.26, 30.35], [-8.16, 0.58, 29.83], [-9.83, 7.47, 28.53], [-9.74, 4.73, 28.11], [-9.28, 1.86, 27.55], [-11.24, 0.15, 26.49], [-11.12, 6.24, 25.95], [-7.77, 0.99, 25.24]], "relaxed_positions_A": [[-6.06, 2.94, 6.99], [-8.08, 8.45, 7.34], [-8.08, 3.96, 6.82], [-6.06, 7.38, 6.75], [-8.08, 5.52, 8.68], [-6.06, 8.58, 8.94], [-6.06, 4.32, 8.78], [-8.08, 1.45, 8.99], [-6.06, 3.16, 10.91], [-8.08, 8.65, 10.93], [-8.08, 4.39, 10.83], [-6.06, 7.19, 10.91], [-8.09, 5.61, 12.89], [-6.06, 0.0, 12.89], [-6.06, 4.37, 12.89], [-8.09, 1.47, 12.89], [-6.06, 3.14, 14.92], [-8.09, 0.0, 14.92], [-8.09, 4.37, 14.92], [-6.06, 7.28, 14.92], [-8.09, 5.61, 16.94], [-6.06, 0.0, 16.94], [-6.06, 4.37, 16.94], [-8.09, 1.47, 16.94], [-6.07, 3.13, 18.94], [-8.07, 8.68, 18.9], [-8.08, 4.4, 18.96], [-6.06, 7.21, 18.88], [-8.07, 5.68, 20.97], [-6.08, 8.67, 20.83], [-6.18, 4.29, 21.07], [-8.07, 1.42, 20.94], [-6.04, 2.93, 22.96], [-8.2, 8.53, 22.91], [-8.02, 3.86, 23.78], [-6.13, 7.23, 22.81], [-2.02, 2.94, 6.99], [-4.04, 8.45, 7.34], [-4.04, 3.96, 6.82], [-2.02, 7.38, 6.75], [-4.04, 5.52, 8.68], [-2.01, 8.58, 8.94], [-2.02, 4.32, 8.78], [-4.04, 1.45, 8.99], [-2.02, 3.16, 10.91], [-4.04, 8.65, 10.93], [-4.04, 4.39, 10.83], [-2.02, 7.19, 10.91], [-4.04, 5.61, 12.89], [-2.02, 0.0, 12.89], [-2.02, 4.37, 12.89], [-4.04, 1.47, 12.89], [-2.02, 3.14, 14.92], [-4.04, 0.0, 14.92], [-4.04, 4.37, 14.92], [-2.02, 7.28, 14.92], [-4.04, 5.61, 16.94], [-2.02, 0.0, 16.94], [-2.02, 4.37, 16.94], [-4.04, 1.47, 16.94], [-2.02, 3.18, 18.97], [-4.03, 8.67, 18.9], [-4.07, 4.39, 19.01], [-2.03, 7.2, 18.99], [-4.1, 5.47, 21.15], [-2.01, -0.06, 20.88], [-2.02, 4.36, 21.07], [-4.05, 1.51, 20.8], [-2.01, 2.94, 22.95], [-4.18, 8.55, 22.51], [-4.06, 3.99, 22.98], [-2.0, 8.47, 23.43], [-10.11, 2.94, 6.99], [-12.12, 8.45, 7.34], [-12.13, 3.96, 6.82], [-10.1, 7.38, 6.75], [-12.13, 5.52, 8.68], [-10.1, 8.58, 8.94], [-10.11, 4.32, 8.78], [-12.12, 1.45, 8.99], [-10.11, 3.16, 10.91], [-12.12, 8.65, 10.93], [-12.13, 4.39, 10.83], [-10.1, 7.19, 10.91], [0.0, 5.61, 12.89], [-10.11, 0.0, 12.89], [-10.11, 4.37, 12.89], [0.0, 1.47, 12.89], [-10.11, 3.14, 14.92], [0.0, 0.0, 14.92], [0.0, 4.37, 14.92], [-10.11, 7.28, 14.92], [0.0, 5.61, 16.94], [-10.11, 0.0, 16.94], [-10.11, 4.37, 16.94], [0.0, 1.47, 16.94], [-10.08, 3.13, 18.94], [-0.04, 8.66, 18.88], [-12.09, 4.38, 19.01], [-10.1, 7.24, 18.96], [-12.07, 5.46, 21.15], [-10.0, 8.62, 21.0], [-9.96, 4.31, 21.07], [-12.07, 1.48, 20.78], [-10.03, 2.91, 22.89], [-12.0, 8.53, 22.46], [-12.07, 3.92, 22.87], [-10.21, 7.17, 23.13], [-1.18, 0.66, 38.21], [-9.96, 4.55, 37.48], [-0.6, 3.99, 37.32], [-2.36, 2.19, 36.04], [-2.16, 8.13, 35.51], [-11.06, 3.11, 35.12], [-0.68, 1.32, 33.89], [-3.42, 0.81, 33.33], [-0.16, 4.6, 33.04], [-2.7, 1.71, 30.8], [-11.56, 5.5, 30.51], [-11.27, 2.82, 29.69], [-1.08, 1.01, 28.66], [-0.59, 6.93, 28.36], [-0.77, 4.24, 27.69], [-2.41, 2.22, 26.4], [-1.84, 8.15, 26.2], [-10.86, 3.47, 25.85], [-4.21, 2.85, 38.21], [-0.86, 6.74, 37.48], [-3.63, 6.18, 37.32], [-5.39, 4.38, 36.04], [-5.19, 1.57, 35.51], [-1.96, 5.3, 35.12], [-3.72, 3.5, 33.89], [-6.46, 3.0, 33.33], [-3.19, 6.78, 33.04], [-5.73, 3.9, 30.8], [-2.46, 7.69, 30.51], [-2.17, 5.01, 29.99], [-3.8, 3.14, 28.7], [-3.8, 0.4, 28.22], [-3.24, 6.28, 27.69], [-5.25, 4.57, 26.62], [-5.34, 1.86, 26.19], [-1.75, 5.49, 25.34], [-7.25, 5.04, 38.21], [-3.9, 0.18, 37.48], [-6.66, 8.36, 37.32], [-8.42, 6.57, 36.04], [-8.22, 3.76, 35.51], [-4.99, 7.49, 35.12], [-6.75, 5.69, 33.89], [-9.49, 5.18, 33.33], [-6.22, 0.22, 33.04], [-8.76, 6.09, 30.8], [-5.5, 1.13, 30.51], [-5.22, 7.2, 29.72], [-7.11, 5.39, 28.69], [-6.69, 2.59, 28.35], [-6.79, 8.6, 27.65], [-8.37, 6.52, 26.37], [-7.85, 3.74, 25.93], [-4.7, 7.9, 25.77], [-10.28, 7.23, 38.21], [-6.93, 2.36, 37.48], [-9.7, 1.8, 37.32], [-11.45, 8.75, 36.04], [-11.25, 5.95, 35.51], [-8.02, 0.93, 35.12], [-9.78, 7.88, 33.89], [-0.39, 7.37, 33.33], [-9.25, 2.41, 33.04], [-11.79, 8.27, 30.8], [-8.53, 3.31, 30.51], [-8.23, 0.63, 29.95], [-9.83, 7.46, 28.65], [-9.79, 4.73, 28.19], [-9.26, 1.9, 27.64], [-11.29, 0.17, 26.65], [-11.27, 6.23, 26.15], [-7.87, 0.98, 25.25]], "largest_force_eV_per_A": 0.021}, "notes_on_the_results": {"warnings": ["The joined cell has rearranged, moving an atom of Se in LaCuOSe by 1.3 Å, and another search could end elsewhere."]}, "run_times": ["structure search with the learned potential PET-MAD and D3 (180 atoms): 199 s on 16 vCPUs (AMD EPYC).", "r²SCAN+rVV10 potentials and edges of a bulk crystal in our DFT code (8 atoms): 5 s on 16 vCPUs (AMD EPYC).", "HSE06 band edges of a bulk crystal in our DFT code (8 atoms): 14 s on 16 vCPUs (Intel Xeon).", "r²SCAN+rVV10 relaxation of a slab in our DFT code, 3 runs (72 to 180 atoms): 111 to 1,688 s each on 16 vCPUs (AMD EPYC, Intel Xeon).", "r²SCAN+rVV10 single point of a slab in our DFT code (180 atoms): 375 s on 60 vCPUs (AMD EPYC).", "r²SCAN+rVV10 single point of a slab in our DFT code, 2 runs (72 to 108 atoms): 167 to 324 s each on 16 vCPUs (AMD EPYC, Intel Xeon)."]}